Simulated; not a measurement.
{"formula": "Sc3AgAl3Si2", "space_group": "P-62m", "property": "plasma frequency and Fermi velocity", "method": {"name": "r²SCAN", "program": "The DFT code and BoltzTraP2 26.3.1", "known_error": "In our tests on 28 metals, its plasma frequencies missed the measured ones by 13% in the median and were mostly too high, most of all in the magnets Fe and FeSn, at 1.7 and 2.6 times the measured."}, "notes": ["BoltzTraP2 interpolated the bands from 126 irreducible k-points. The sums over the Fermi surface are at 300 K, without spin–orbit coupling. The plasma frequency is Drude's, unscreened. All electrons are taken to have one mean free path λ, which isn't calculated. Correlations that make electrons heavier are left out."], "values": {"plasma_frequency_eV": 3.39, "rms_fermi_velocity_1e5_m_per_s": 3.77, "resistivity_times_mean_free_path_1e-16_ohm_m2": 17.3, "lowest_plasma_frequency_eV": 2.3, "highest_plasma_frequency_eV": 3.83, "resistivity_times_mean_free_path_along_best_axis_1e-16_ohm_m2": 13.8, "resistivity_times_mean_free_path_along_worst_axis_1e-16_ohm_m2": 35.1}, "structure": {"cell": {"a": 6.679, "c": 4.073}, "sites": [["Sc", "3f", 0.4212, 0, 0], ["Ag", "1a", 0, 0, 0], ["Al", "3g", 0.7506, 0, 0.5], ["Si", "2d", "1/3", "2/3", 0.5]], "relaxed_in": "r²SCAN", "starting_structure": "a guess, made by putting other elements into another crystal's structure, and relaxing or resizing it with learned potentials"}, "ground_state": {"method": "r²SCAN", "program": "dft", "energy_above_hull_meV_per_atom": 13, "magnetic_order": "none"}, "notes_on_the_results": {"notes": ["The plasma frequency is 3.83 eV in the ab plane and 2.30 along c, with a root mean square of 3.39. On their own k-mesh, these sums have 0.54 states per eV and atom at the Fermi level.", "The resistivity times λ is 13.8 × 10⁻¹⁶ Ω m² in the ab plane and 35.1 along c, with a harmonic mean of 17.3."]}, "run_times": {"this_property": ["r²SCAN single point with band energies, 2 runs (9 atoms, 360 k-points): 19 s (bands at 56 k-points) and 27 s (bands at 126 k-points) on 4 vCPUs (AMD EPYC).", "r²SCAN single point with band energies (9 atoms, 360 k-points, bands at 320 k-points): 16 s on 16 vCPUs (AMD EPYC).", "BoltzTraP2, band interpolation and Boltzmann transport, 2 runs (9 atoms, 6 bands): 4 s (56 irreducible k-points) and 4 s (126 irreducible k-points) on 4 vCPUs (AMD EPYC).", "Together these used 7.9 vCPU-minutes."]}}